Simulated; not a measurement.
{"material": "Fm-3m NdS(100) on Pnma AgTe(100)", "family": "metals on semiconductors and insulators", "design": {"substrate": "AgTe", "film": "NdS", "fit": 1}, "method": "Our DFT code. r²SCAN+rVV10 with PAW at 480 eV and a dipole correction, on two stoichiometric slabs that meet at one interface, in vacuum. A metal's slab is about 12 Å thick, and another's about 18 to 22 Å, or less in the densest crystals. The learned potential PET-MAD, with D3, thins the strained film, relaxes each slab's far face, and searches the placings of a few stored endings. It moves a magnetic metal, and some other magnets, only as a whole, and those thin as a usual metal does. For up to three pairs of endings, DFT then relaxes up to 6 Å on each side of the interface, with the rest of the film rigid, and the same atoms of each slab alone. The values are those of the pair with the highest work of separation less the cost of its two cuts, which is the potential's less what the bare slabs gain in DFT. Band edges are the unstrained bulk crystals' in HSE06, plus spin–orbit shifts from r²SCAN in VASP where an element is as heavy as Cu (in a magnet, only with Se, Br, Te or I). They are lined up by the atoms' potentials in each slab's middle, and followed to the interface along any field there. Where a metal's carriers enter r²SCAN's own bands, they are read just behind the relaxed atoms. The crystals were relaxed once beforehand in VASP's r²SCAN+rVV10, and PET-MAD ranked their faces.", "check_against_measurements": {"summary": "The barriers were compared with published measurements on 249 pairs, whatever face was measured and with a pair's two barriers related by its measured gap, and were 0.45 eV off for electrons and 0.53 for holes (root mean square), with the largest misses on wide gaps. Their differences between two substrates under one metal beat predicting none, though for electrons only narrowly without the gaps of over 5 eV, but those between two metals on one substrate didn't: they were 0.44 eV off against 0.38, though 70% of those measured at 0.2 eV or more had the right sign. The works were compared with those of 62 pairs, mostly from liquid drops on ceramics or glass and then raised by 28% (the median by which the solid metals' calculated surface energies exceed their liquids' measured surface tensions), and were 0.76 J/m² too high on average, most of all on nitrides, SiC and diamond, and their differences were worse than predicting none (1.04 against 0.54 J/m²). The dipole is unchecked. Where two metals' barriers were calculated to differ by 0.65 eV or more, the measured difference was typically a third of that, so a ranking of metals is the calculation's, and may not hold in real contacts. The 25 electron barriers that were calculated at 0.6 eV or less, with 1.5 eV or more for holes, were 0.5 eV too low on average. About a fifth of the library was added after this comparison: most of its magnets, ordered alloys and semimetals, every crystal of over 24 atoms, and those with Pr, Nd or a noble gas. Eleven electron barriers with those metals, seven of them Cr's, were then 0.77 eV off, or 0.43 without Cr on BN, which was 2.2 eV too low. Three more were stopped unfinished.", "properties": {"electron barrier": {"bar": "missed, with an error in a change of substrate of 0.63 eV, against a bar of 0.40 and 1.31 for predicting no change", "least_change_taken_as_resolved": "0.65 eV"}, "hole barrier": {"bar": "missed, with an error in a change of substrate of 0.80 eV, against a bar of 0.40 and 1.71 for predicting no change", "least_change_taken_as_resolved": "0.8 eV"}}, "failed": {"a barrier's change between two metals on one substrate": "an error of 0.44 eV, against a bar of 0.40 and 0.38 for predicting no change", "work of separation": "an error in a change of 1.04 J/m², against a bar of 0.45 and 0.54 for predicting no change"}}, "known_limit": "Against measurements of liquid metals on crystals with a gap, this method's works of separation did worse than predicting no change. They are those of ideal, clean faces, and can be many times the measured ones, above all on diamond, SiC and nitrides.", "no_result": "The band edges of bulk AgTe couldn't be calculated, so no DFT was run on the interface. The electrons did not reach self-consistency.", "run_times": ["structure search with the learned potential PET-MAD and D3 (146 atoms): 258 s on 16 vCPUs (AMD EPYC).", "r²SCAN+rVV10 potentials and edges of a bulk crystal in our DFT code (32 atoms): 20 s on 16 vCPUs (AMD EPYC).", "HSE06 band edges of a bulk crystal in our DFT code (32 atoms): 47 s on 60 vCPUs (Intel Xeon).", "a step, with no result: 2,082 s on 16 vCPUs (Intel Xeon)."]}